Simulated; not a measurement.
{"series": "Selective deposition: each precursor on a layer of Hacac [acetylacetone (enol)] on bare C54-TiSi₂(001)", "what_changes": "the precursor", "about": "These values are gathered from the members' own records, and the series may have further members that aren't given here. A pair of members is compared in the methods that have both. The methods disagree on it if two put it in opposite orders, each by more than any stated margin, and it's otherwise too close to tell if one is within that margin. Signs are counted likewise. A percentage is null where the mean size is within the margin. Agreement between methods doesn't show that they're right.", "quantities": [{"quantity": "the whole precursor's adsorption energy on the full layer, in eV", "methods_and_checks": ["Plane-wave PAW DFT on slabs in the DFT code. Learned potentials proposed the structures, r²SCAN+rVV10 converged them, and any other method is a single point on those. Energies have no zero-point terms. Each member has the fastest of its searched reactions, by transition-state theory at 250 °C and 10 Pa, so the sort can change along the series. A product can fall back until its by-product leaves, or until a further step uses it up, which is assumed to take a second. An H atom that splits off an arriving molecule on a metal is assumed not to return. The layer is one packing in a small periodic cell, on an ideal slab, and a missing molecule repeats in every cell. A real layer has a range of gaps, and boundaries and dirt, and can spread aside to make room. A co-reactant can also change it, as by hydrolysing a silane's remaining ligands. So these numbers don't say whether a real film grows. No barrier in a layer has been checked against a measurement. Forty cases on layers were searched again, from another seed and with twice the effort. In r²SCAN+rVV10, 76 bound states moved by 0.06 eV on average (5% of the binding), and three were lower by 0.2 to 0.9 eV. 126 reactions' tops moved by 0.15 eV (13% of their mean distance from the gas's level): 12 were lower by 0.2 to 1.3 eV, and 14 higher by 0.2 to 1.0. So the fastest rate at 250 °C moved over a hundredfold on 17 of 75 faces. Both searches share their potentials and their rules for sites, and can miss the same path. These are calculated steps on ideal slabs, and no forecast of whether or where a film grows, even where the methods agree. A rule that we built on such steps called 22 of 50 published cases of selective deposition rightly (44%), where always saying “no selectivity” gets 25."], "members": [{"member": "Hf(NMe₂)₄ [tetrakis(dimethylamido)hafnium]", "r²SCAN+rVV10": -0.61, "rev-vdW-DF2": -0.5, "optB88-vdW": -0.76}, {"member": "MoCl₅ [molybdenum pentachloride]", "note": "It's held by a transfer of charge, with no bond, and so this depends on its coverage.", "r²SCAN+rVV10": -2.25, "rev-vdW-DF2": -1.8, "optB88-vdW": -2.06}, {"member": "MoO₂Cl₂ [dichlorodioxomolybdenum]", "note": "It's held by a transfer of charge, with no bond, and so this depends on its coverage.", "r²SCAN+rVV10": -0.95, "rev-vdW-DF2": -0.77, "optB88-vdW": -0.99}, {"member": "Ru(tmm)(CO)₃ [tricarbonyl(trimethylenemethane)ruthenium]", "r²SCAN+rVV10": -0.49, "rev-vdW-DF2": -0.42, "optB88-vdW": -0.64}]}, {"quantity": "the energy of the fastest reaction's top on the full layer, from the reactants, in eV", "methods_and_checks": ["Plane-wave PAW DFT on slabs in the DFT code. Learned potentials proposed the structures, r²SCAN+rVV10 converged them, and any other method is a single point on those. Energies have no zero-point terms. Each member has the fastest of its searched reactions, by transition-state theory at 250 °C and 10 Pa, so the sort can change along the series. A product can fall back until its by-product leaves, or until a further step uses it up, which is assumed to take a second. An H atom that splits off an arriving molecule on a metal is assumed not to return. The layer is one packing in a small periodic cell, on an ideal slab, and a missing molecule repeats in every cell. A real layer has a range of gaps, and boundaries and dirt, and can spread aside to make room. A co-reactant can also change it, as by hydrolysing a silane's remaining ligands. So these numbers don't say whether a real film grows. No barrier in a layer has been checked against a measurement. Forty cases on layers were searched again, from another seed and with twice the effort. In r²SCAN+rVV10, 76 bound states moved by 0.06 eV on average (5% of the binding), and three were lower by 0.2 to 0.9 eV. 126 reactions' tops moved by 0.15 eV (13% of their mean distance from the gas's level): 12 were lower by 0.2 to 1.3 eV, and 14 higher by 0.2 to 1.0. So the fastest rate at 250 °C moved over a hundredfold on 17 of 75 faces. Both searches share their potentials and their rules for sites, and can miss the same path. These are calculated steps on ideal slabs, and no forecast of whether or where a film grows, even where the methods agree. A rule that we built on such steps called 22 of 50 published cases of selective deposition rightly (44%), where always saying “no selectivity” gets 25."], "members": [{"member": "Hf(NMe₂)₄ [tetrakis(dimethylamido)hafnium]", "note": "Hf(NMe₂)₄ → C₈H₂₃HfN₄* + H*, by C–H scission, where the product has changes beyond this equation (1 C–C bond formed with an inhibitor's C). Somewhere on its path other bonds changed too, or an inhibitor was pushed up.", "r²SCAN+rVV10": 1.14, "rev-vdW-DF2": 1.2, "optB88-vdW": 0.9}, {"member": "MoCl₅ [molybdenum pentachloride]", "note": "MoCl₅ → MoCl₄* + Cl*. Somewhere on its path inhibitors have moved across the face, with no barrier calculated for that. Somewhere on its path other bonds changed too, or an inhibitor was pushed up.", "r²SCAN+rVV10": -2.2, "rev-vdW-DF2": -1.89, "optB88-vdW": -2.14}, {"member": "MoO₂Cl₂ [dichlorodioxomolybdenum]", "note": "MoO₂Cl₂ → MoO₂Cl* + Cl*. Its top is a constrained structure, and no saddle. Somewhere on its path inhibitors have moved across the face, with no barrier calculated for that. Somewhere on its path other bonds changed too, or an inhibitor was pushed up.", "r²SCAN+rVV10": -0.9, "rev-vdW-DF2": -0.64, "optB88-vdW": -0.87}, {"member": "Ru(tmm)(CO)₃ [tricarbonyl(trimethylenemethane)ruthenium]", "note": "[C₅H₇O₂]* + Ru(tmm)(CO)₃ → [C₅H₇O₂]Ru(tmm)(CO)₂* + CO, where the inhibitor's group is in square brackets. Its top is a constrained structure, and no saddle.", "r²SCAN+rVV10": 2.17, "rev-vdW-DF2": 2.33, "optB88-vdW": 2.01}]}, {"quantity": "the whole precursor's adsorption energy on the layer with one molecule missing, in eV", "methods_and_checks": ["Plane-wave PAW DFT on slabs in the DFT code. Learned potentials proposed the structures, r²SCAN+rVV10 converged them, and any other method is a single point on those. Energies have no zero-point terms. Each member has the fastest of its searched reactions, by transition-state theory at 250 °C and 10 Pa, so the sort can change along the series. A product can fall back until its by-product leaves, or until a further step uses it up, which is assumed to take a second. An H atom that splits off an arriving molecule on a metal is assumed not to return. The layer is one packing in a small periodic cell, on an ideal slab, and a missing molecule repeats in every cell. A real layer has a range of gaps, and boundaries and dirt, and can spread aside to make room. A co-reactant can also change it, as by hydrolysing a silane's remaining ligands. So these numbers don't say whether a real film grows. No barrier in a layer has been checked against a measurement. Forty cases on layers were searched again, from another seed and with twice the effort. In r²SCAN+rVV10, 76 bound states moved by 0.06 eV on average (5% of the binding), and three were lower by 0.2 to 0.9 eV. 126 reactions' tops moved by 0.15 eV (13% of their mean distance from the gas's level): 12 were lower by 0.2 to 1.3 eV, and 14 higher by 0.2 to 1.0. So the fastest rate at 250 °C moved over a hundredfold on 17 of 75 faces. Both searches share their potentials and their rules for sites, and can miss the same path. These are calculated steps on ideal slabs, and no forecast of whether or where a film grows, even where the methods agree. A rule that we built on such steps called 22 of 50 published cases of selective deposition rightly (44%), where always saying “no selectivity” gets 25."], "members": [{"member": "Hf(NMe₂)₄ [tetrakis(dimethylamido)hafnium]", "r²SCAN+rVV10": -2.41, "rev-vdW-DF2": -2.07, "optB88-vdW": -2.4}, {"member": "MoCl₅ [molybdenum pentachloride]", "r²SCAN+rVV10": -5.62, "rev-vdW-DF2": -5.26, "optB88-vdW": -5.36}, {"member": "MoO₂Cl₂ [dichlorodioxomolybdenum]", "r²SCAN+rVV10": -4.23, "rev-vdW-DF2": -3.98, "optB88-vdW": -4.12}, {"member": "Ru(tmm)(CO)₃ [tricarbonyl(trimethylenemethane)ruthenium]", "r²SCAN+rVV10": -1.55, "rev-vdW-DF2": -1.4, "optB88-vdW": -1.51}]}, {"quantity": "the energy of the fastest reaction's top on the layer with one molecule missing, from the reactants, in eV", "methods_and_checks": ["Plane-wave PAW DFT on slabs in the DFT code. Learned potentials proposed the structures, r²SCAN+rVV10 converged them, and any other method is a single point on those. Energies have no zero-point terms. Each member has the fastest of its searched reactions, by transition-state theory at 250 °C and 10 Pa, so the sort can change along the series. A product can fall back until its by-product leaves, or until a further step uses it up, which is assumed to take a second. An H atom that splits off an arriving molecule on a metal is assumed not to return. The layer is one packing in a small periodic cell, on an ideal slab, and a missing molecule repeats in every cell. A real layer has a range of gaps, and boundaries and dirt, and can spread aside to make room. A co-reactant can also change it, as by hydrolysing a silane's remaining ligands. So these numbers don't say whether a real film grows. No barrier in a layer has been checked against a measurement. Forty cases on layers were searched again, from another seed and with twice the effort. In r²SCAN+rVV10, 76 bound states moved by 0.06 eV on average (5% of the binding), and three were lower by 0.2 to 0.9 eV. 126 reactions' tops moved by 0.15 eV (13% of their mean distance from the gas's level): 12 were lower by 0.2 to 1.3 eV, and 14 higher by 0.2 to 1.0. So the fastest rate at 250 °C moved over a hundredfold on 17 of 75 faces. Both searches share their potentials and their rules for sites, and can miss the same path. These are calculated steps on ideal slabs, and no forecast of whether or where a film grows, even where the methods agree. A rule that we built on such steps called 22 of 50 published cases of selective deposition rightly (44%), where always saying “no selectivity” gets 25."], "members": [{"member": "Hf(NMe₂)₄ [tetrakis(dimethylamido)hafnium]", "note": "No further reaction was searched, since in the learned potential the precursor reacts freely with the face itself. The products of scission of its Hf–NMe₂ bond didn't keep their bonds as DFT relaxed them."}, {"member": "MoCl₅ [molybdenum pentachloride]", "note": "MoCl₅ → MoCl₄* + Cl*. Its top is a constrained structure, and no saddle. Somewhere on its path inhibitors have moved across the face, with no barrier calculated for that. Somewhere on its path other bonds changed too, or an inhibitor was pushed up.", "r²SCAN+rVV10": -5.33, "rev-vdW-DF2": -5.12, "optB88-vdW": -5.14}, {"member": "MoO₂Cl₂ [dichlorodioxomolybdenum]", "note": "No further reaction was searched, since in the learned potential the precursor reacts freely with the face itself. The products of scission of its Mo–Cl bond didn't keep their bonds as DFT relaxed them."}, {"member": "Ru(tmm)(CO)₃ [tricarbonyl(trimethylenemethane)ruthenium]", "note": "Ru(tmm)(CO)₃ → Ru(tmm)(CO)₂* + CO*. Its top is a constrained structure, and no saddle. Somewhere on its path inhibitors have moved across the face, with no barrier calculated for that. Somewhere on its path other bonds changed too, or an inhibitor was pushed up.", "r²SCAN+rVV10": -1.47, "rev-vdW-DF2": -1.33, "optB88-vdW": -1.38}]}]}